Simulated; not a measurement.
{"property": "local vibrational modes of a defect", "host": "Hf₀.₅Zr₀.₅O₂ in hafnia's polar orthorhombic form, with Hf and Zr in alternate (001) planes", "formula": "HfZrO4", "defect": "Si on a site of Hf paired with a vacancy of O", "symbol": "Si_Hf–v_O", "charge": "-2", "space_group_of_the_host": "Pc", "series": ["Local modes of Si on a site of Hf paired with another defect, in Hf₀.₅Zr₀.₅O₂ in hafnia's polar orthorhombic form, with Hf and Zr in alternate (001) planes", "Local modes of Si_Hf–v_O in Hf₀.₅Zr₀.₅O₂ in hafnia's polar orthorhombic form, with Hf and Zr in alternate (001) planes, by charge", "Local modes of Si_Hf–v_O(-2) across hosts"], "method": "Every value is calculated by DFT, and not measured, in the plane-wave PAW program VASP 6.6.1, and is in the meta-GGA r²SCAN unless it's under another method's name. The cell has 96 sites, on the lattice of r²SCAN in our DFT code, with one mean-value k-point, a cutoff of 500 eV and the PAW files Hf_sv_GW, O_GW_new, Si and Zr_sv_GW. Its charge has a uniform background, and its forces no correction for that. Each run began with a rough one in PBEsol, from neutral atoms, whose mismatch in charge can set off a BRMIX warning there. The form and spin that it starts from were the lowest at this charge in HSE06, in a search of many sites, shapes and spins in our DFT code, on an earlier build, in which this charge is stable for some Fermi levels. That leaves out states whose carrier spreads into the host's bands. Such a search misses a lower form in about 4% of cases. r²SCAN relaxed that start, and moved the light atom (Si#1) by ±0.02 Å along three axes. The other force constants began as the perfect supercell's in r²SCAN, with guessed springs for new bonds. Those that a local mode needs were then calculated, by further moves along it, until at least 95% of it lay along calculated moves. That analysis is by our own code. To compare methods, the screened hybrid HSE06 and the GGAs PBEsol and RPBE were each set to relax the defect in that cell, and to move one light atom there along its stiffest axis. All keep that one lattice. Each method's own would change its values. There is no dispersion term, spin–orbit coupling, temperature or zero-point expansion of the lattice.", "lab_check": "For modes of heavier atoms, r²SCAN passed a check against 45 measured lines in semiconductors, with none in an oxide. It found no mode for one. Its harmonic values of the rest were 2.0% off on average and 9% at worst, and its changes between defects in one host were 8% off, with the right sign in 269 of the 270 that were over 3%. HSE06 was about 2% off, and PBEsol and RPBE 3 to 4% too low. Over both H and heavier atoms, 45 isotope shifts were 4.6% off. Most of the measured lines were read in abstracts, reviews and tables, and no mode in a gap of the host's bands was among them.", "known_error": "In 95 defects in oxides, nitrides and other crystals with wide gaps, a cell of about twice this size changed local modes by 0.5% on average and 2.6% at most, but for one that relaxed otherwise. A 2×2×2 k-mesh changed those of about 120 defects by 0.2% on average and 3% at most. Harder PAW files at 950 eV changed 115 defects' modes by 0.5% on average and 7% at most. Moving every atom changed three defects' by at most 0.2%. A mode near a band's edge can count as local in one cell and not in another, and one can be missed if it's weakly localised, above all in a gap, or if it lies mostly on a displaced neighbour. Under 1,000 cm⁻¹ HSE06's values, which come from its forces, are now and then rough. ", "definitions": "A local mode here lies outside the perfect crystal's phonon bands (over 1% above their top, or in a gap and 2.5% clear of them), and has at least 30% of its kinetic energy on the light atoms and their neighbours. The defect's other atoms may have modes of their own, which are given apart, and only where they were calculated and lie over 2% above the bands. The point group is that of the atoms within about 3 Å of the defect, to 0.05 Å. Modes that it makes degenerate are given as one, at their mean, since the cell's shape and its k-points can split them, and can lower the point group too. Wavenumbers are harmonic unless they're called anharmonic, and are for each element's commonest isotope. Whether a mode shows in infrared absorption or Raman scattering isn't calculated. A light atom's force constants and own wavenumbers are with every other atom held, along its three principal axes, and aren't lines of a spectrum. Its quartiles are those of the wavenumbers among which its kinetic energy along that axis is shared once all atoms move. Inside the host's bands these are rough, since they rest mostly on the perfect crystal's force constants, and are no sharp lines. A small v is a vacancy.", "structure_in_r²SCAN": {"shape": "One Si lies between the sites, with 2 O at 1.72 to 1.74 Å, 1 Zr at 2.80 Å and 1 Hf at 2.90 Å. A 3-fold site of O is empty, 1.30 Å from the Si. A 7-fold site of Hf is empty, 1.22 Å from the Si. The two empty sites are 2.04 Å apart.", "point_group": "C1", "atoms_Å": {"Si#1": "0.000 0.000 0.000", "O#2": "0.477 -0.286 1.632", "O#3": "1.568 -0.077 -0.754", "Zr#4": "-0.330 1.556 2.309", "Hf#5": "-2.511 1.459 -0.034"}, "largest_force_left_eV/Å": 0.005}, "electrons_in_r²SCAN": {"net_spin_μB": 0, "least_gap_within_one_spin_at_the_k_point_eV": 1.05, "energies_of_other_net_spins_above_it_unrelaxed_eV": {"2 μB": 0.7}}, "top_of_the_host's_phonon_bands_in_r²SCAN": "784 cm⁻¹, from the force constants of a perfect cell of 144 sites. Those lack the long-range field of the longest longitudinal optical waves, which may lie higher, or in a gap. Without that field a gap among the optical bands can also close, and a mode in it then isn't listed.", "local_modes": "In r²SCAN none was found about Si#1, whose motion is shared among the host's own modes, or only weakly localised.", "light_atoms_in_r²SCAN": [{"atom": "Si#1", "neighbours_Å": {"O#2": 1.724, "O#3": 1.742, "Zr#4": 2.804, "Hf#5": 2.904}, "principal_axes": [{"axis": "0.31 -0.12 0.94", "force_constant_eV/Å²": 22.4, "own_wavenumber_cm⁻¹": 466, "quartiles_cm⁻¹": [230, 370, 630]}, {"axis": "0.94 -0.12 -0.32", "force_constant_eV/Å²": 19.7, "own_wavenumber_cm⁻¹": 437, "quartiles_cm⁻¹": [240, 370, 580]}, {"axis": "0.15 0.99 0.08", "force_constant_eV/Å²": 5.16, "own_wavenumber_cm⁻¹": 224, "quartiles_cm⁻¹": [160, 210, 240]}]}], "own_wavenumber_of_Si#1_along_its_stiffest_axis": {"by_method_cm⁻¹": {"r²SCAN": 466, "HSE06": 475, "PBEsol": 450, "RPBE": 448}, "methods'_range_as_%_of_their_mean": 5.9}, "bonds_by_method_Å": {"mean from Si#1 to O#2 and O#3": {"r²SCAN": 1.733, "HSE06": 1.73, "PBEsol": 1.747, "RPBE": 1.749}}, "host_crystal": {"primitive_cell_Å": ["0.0000 5.0511 0.0000", "-0.0077 0.0000 5.0781", "5.2654 0.0000 -0.0080"], "supercell_matrices": {"96 sites": [[0, 0, 2], [1, 2, 0], [-2, 0, 1]]}}, "run_times": ["r²SCAN relaxation, force constants and local modes, in VASP, in the small cell (95 atoms): 2,363 s on 16 vCPUs (AMD EPYC).", "HSE06 relaxation and displacements, in VASP, in the small cell (95 atoms): 6,200 s on 32 vCPUs (Intel Xeon).", "PBEsol relaxation and displacements, in VASP, in the small cell (95 atoms): 1,158 s on 16 vCPUs (AMD EPYC).", "RPBE relaxation and displacements, in VASP, in the small cell (95 atoms): 1,437 s on 16 vCPUs (AMD EPYC).", "r²SCAN single point at another spin, in VASP, in the small cell (95 atoms): 486 s on 16 vCPUs (AMD EPYC)."]}